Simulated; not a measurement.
{"series": "added HX (1.7 per nm², or 1/3 for each (1×1) cell of the unreconstructed face), on bare anatase TiO₂(101)", "what_changes": "the halogen X", "about": "These values are gathered from the members' own records, and the series may have further members that aren't given here. A pair of members is compared in the methods that have both. The methods disagree on it if two put it in opposite orders, each by more than any stated margin, and it's otherwise too close to tell if one is within that margin. Signs are counted likewise. A percentage is null where the mean size is within the margin. Agreement between methods doesn't show that they're right.", "quantities": [{"quantity": "the mean energy of HX(g) → HX(surface, split or whole), in eV", "methods_and_checks": ["r²SCAN+rVV10, on the lowest structures that a search on learned potentials and DFT's relaxations found. A mean or a change counts from the starting surface. RPBE, rev-vdW-DF2 and HSE06 are single points on the r²SCAN+rVV10 structures and lattice, and of those only rev-vdW-DF2 has dispersion. The cell keeps the untreated lattice, so a modified layer can be strained. Energies have no zero-point, thermal or spin–orbit terms, and none is a barrier. These values haven't been checked against measurements."], "members": [{"member": "F", "note": "The added atoms lie on the surface, and break none of its back bonds. Still whole: 0 of the 2 HF.", "r²SCAN+rVV10": -1.35, "RPBE": -0.73, "rev-vdW-DF2": -1.13, "HSE06": -1.13}, {"member": "Cl", "note": "The added atoms lie on the surface, and break none of its back bonds. Still whole: 0 of the 2 HCl.", "r²SCAN+rVV10": -1.19, "RPBE": -0.45, "rev-vdW-DF2": -0.98, "HSE06": -0.93}, {"member": "Br", "note": "The added atoms lie on the surface, and break none of its back bonds. Still whole: 0 of the 2 HBr.", "r²SCAN+rVV10": -1.26, "RPBE": -0.49, "rev-vdW-DF2": -1.04, "HSE06": -0.97}], "agreement": {"margin": 0.03, "all methods": {"on_each_member's_sign": {"agree": 3, "disagree": 0}, "on_each_pair's_order": {"agree": 3, "disagree": 0}}, "RPBE against r²SCAN+rVV10": {"on_each_member's_sign": {"agree": 3, "disagree": 0}, "on_each_pair's_order": {"agree": 3, "disagree": 0}, "mean_difference": 0.71, "mean_absolute_difference_as_percent_of_the_mean_size": 56.1, "mean_absolute_difference_in_changes_between_members_as_percent_of_their_mean_size": 93.7}, "rev-vdW-DF2 against r²SCAN+rVV10": {"on_each_member's_sign": {"agree": 3, "disagree": 0}, "on_each_pair's_order": {"agree": 3, "disagree": 0}, "mean_difference": 0.217, "mean_absolute_difference_as_percent_of_the_mean_size": 17.1, "mean_absolute_difference_in_changes_between_members_as_percent_of_their_mean_size": 6.3}, "HSE06 against r²SCAN+rVV10": {"on_each_member's_sign": {"agree": 3, "disagree": 0}, "on_each_pair's_order": {"agree": 3, "disagree": 0}, "mean_difference": 0.257, "mean_absolute_difference_as_percent_of_the_mean_size": 20.3, "mean_absolute_difference_in_changes_between_members_as_percent_of_their_mean_size": 43.7}}}, {"quantity": "the rise of the vacuum level over the slab's inside, in eV", "methods_and_checks": ["r²SCAN+rVV10, on the lowest structures that a search on learned potentials and DFT's relaxations found. A mean or a change counts from the starting surface. RPBE, rev-vdW-DF2 and HSE06 are single points on the r²SCAN+rVV10 structures and lattice, and of those only rev-vdW-DF2 has dispersion. The cell keeps the untreated lattice, so a modified layer can be strained. Energies have no zero-point, thermal or spin–orbit terms, and none is a barrier. These values haven't been checked against measurements."], "members": [{"member": "F", "r²SCAN+rVV10": 0.09, "RPBE": 0.1, "rev-vdW-DF2": 0.06, "HSE06": 0.13}, {"member": "Cl", "r²SCAN+rVV10": 0.45, "RPBE": 0.47, "rev-vdW-DF2": 0.4, "HSE06": 0.48}, {"member": "Br", "r²SCAN+rVV10": 0.58, "RPBE": 0.58, "rev-vdW-DF2": 0.5, "HSE06": 0.62}], "agreement": {"margin": 0.03, "all methods": {"on_each_member's_sign": {"agree": 3, "disagree": 0}, "on_each_pair's_order": {"agree": 3, "disagree": 0}}, "RPBE against r²SCAN+rVV10": {"on_each_member's_sign": {"agree": 3, "disagree": 0}, "on_each_pair's_order": {"agree": 3, "disagree": 0}, "mean_difference": 0.01, "mean_absolute_difference_as_percent_of_the_mean_size": 2.7, "mean_absolute_difference_in_changes_between_members_as_percent_of_their_mean_size": 4.1}, "rev-vdW-DF2 against r²SCAN+rVV10": {"on_each_member's_sign": {"agree": 3, "disagree": 0}, "on_each_pair's_order": {"agree": 3, "disagree": 0}, "mean_difference": -0.0533, "mean_absolute_difference_as_percent_of_the_mean_size": 14.3, "mean_absolute_difference_in_changes_between_members_as_percent_of_their_mean_size": 10.2}, "HSE06 against r²SCAN+rVV10": {"on_each_member's_sign": {"agree": 3, "disagree": 0}, "on_each_pair's_order": {"agree": 3, "disagree": 0}, "mean_difference": 0.0367, "mean_absolute_difference_as_percent_of_the_mean_size": 9.8, "mean_absolute_difference_in_changes_between_members_as_percent_of_their_mean_size": 2.0}}}, {"quantity": "the energy to take off H₂O(g), in eV", "methods_and_checks": ["r²SCAN+rVV10. Each value is one local removal from the lowest structure that a search found, with ligands from within 5 Å. What stays behind was only relaxed, so a value is an upper bound, and can jump by several eV between members with the atom that was within reach and how well its hole heals. All the methods share those structures, so their agreement doesn't make such a jump a trend in etching. None has been checked against a measurement. RPBE, rev-vdW-DF2 and HSE06 are single points on the r²SCAN+rVV10 structures and lattice, and of those only rev-vdW-DF2 has dispersion. The cell keeps the untreated lattice, so a modified layer can be strained. Energies have no zero-point, thermal or spin–orbit terms, and none is a barrier."], "members": [{"member": "F", "note": "Bonds cut: 3 Ti–O and 2 O–H. It had none of its 2 ligands, and took 2 from other atoms. With the rest in its lowest known form it would be 1.16 eV in r²SCAN+rVV10.", "r²SCAN+rVV10": 1.7, "RPBE": 0.75, "rev-vdW-DF2": 1.43, "HSE06": 1.49}, {"member": "Cl", "note": "Bonds cut: 3 Ti–O and 2 O–H. It had none of its 2 ligands, and took 2 from other atoms. With the rest in its lowest known form it would be 1.36 eV in r²SCAN+rVV10.", "r²SCAN+rVV10": 2.15, "RPBE": 1.06, "rev-vdW-DF2": 1.81, "HSE06": 1.9}, {"member": "Br", "note": "Bonds cut: 3 Ti–O and 2 O–H. It had none of its 2 ligands, and took 2 from other atoms. With the rest in its lowest known form it would be 1.43 eV in r²SCAN+rVV10.", "r²SCAN+rVV10": 2.29, "RPBE": 1.21, "rev-vdW-DF2": 1.95, "HSE06": 2.03}], "agreement": {"margin": 0.03, "all methods": {"on_each_member's_sign": {"agree": 3, "disagree": 0}, "on_each_pair's_order": {"agree": 3, "disagree": 0}}, "RPBE against r²SCAN+rVV10": {"on_each_member's_sign": {"agree": 3, "disagree": 0}, "on_each_pair's_order": {"agree": 3, "disagree": 0}, "mean_difference": -1.04, "mean_absolute_difference_as_percent_of_the_mean_size": 50.8, "mean_absolute_difference_in_changes_between_members_as_percent_of_their_mean_size": 23.7}, "rev-vdW-DF2 against r²SCAN+rVV10": {"on_each_member's_sign": {"agree": 3, "disagree": 0}, "on_each_pair's_order": {"agree": 3, "disagree": 0}, "mean_difference": -0.317, "mean_absolute_difference_as_percent_of_the_mean_size": 15.5, "mean_absolute_difference_in_changes_between_members_as_percent_of_their_mean_size": 11.9}, "HSE06 against r²SCAN+rVV10": {"on_each_member's_sign": {"agree": 3, "disagree": 0}, "on_each_pair's_order": {"agree": 3, "disagree": 0}, "mean_difference": -0.24, "mean_absolute_difference_as_percent_of_the_mean_size": 11.7, "mean_absolute_difference_in_changes_between_members_as_percent_of_their_mean_size": 8.5}}}]}